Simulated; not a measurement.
{"formula": "FrPN2", "space_group": "C2/c", "property": "Bader charges", "method": {"name": "r²SCAN, with Bader's analysis of the density", "program": "our DFT code", "known_error": "In our tests on over 100 crystals, our DFT code's and VASP's mean charges of an element differed by 0.01 e in the median, and by about 0.3 e at most, in perchlorates, where our DFT code's match a calculation with all the electrons."}, "notes": ["A Bader charge is not an oxidation state: in a salt it's usually smaller, and in an alloy it also counts how the atoms share the space.", "Our own script averages the atoms' charges, and gives any maximum of the density on a bond between two like atoms of a non-metal or metalloid to those atoms.", "The values leave out spin–orbit coupling.", "The remaining notes are on the crystal's structure and ground state.", "Nearly all the compounds of Fr from which the hull is built are copies of like elements' compounds, so a missing competing phase is likelier than usual.", "The gap in r²SCAN is typically 20 to 30% too narrow, by our tests."], "values": {"mean_charges_e": {"Fr": 0.87, "P": 3.48, "N": -2.17}, "mean_basin_volumes_Å3": {"Fr": 40.1, "P": 3.9, "N": 19.6}}, "structure": {"cell": {"a": 6.76, "b": 11.426, "c": 4.549, "beta": 108.72}, "sites": [["Fr", "4e", 0, 0.1557, 0.25], ["P", "4e", 0, 0.5009, 0.25], ["N", "8f", 0.1357, 0.4255, 0.0661]], "relaxed_in": "r²SCAN", "starting_structure": "a guess, made by putting other elements into another crystal's structure, with its cell estimated from like compounds, by learned potentials and a fit to DFT's volumes"}, "ground_state": {"method": "r²SCAN", "program": "our DFT code", "energy_above_hull_meV_per_atom": 0, "magnetic_order": "none"}, "run_times": {"this_property": ["Our DFT code, r²SCAN single point with Bader charges (8 atoms, 216 k-points): 53 s on 4 vCPUs (Intel Xeon)."]}}